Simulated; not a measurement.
{"formula": "Cm(OH)3", "space_group": "P6_3/m", "property": "magnetic ground state among collinear orders", "method": {"name": "r²SCAN", "program": "dft", "known_error": "On compounds of Ce, Yb and the actinides in our tests, it told rightly whether a magnet has a net moment or is an antiferromagnet in 29 of 41, and gave moments to 30 of 43 that have no magnetic order."}, "notes": ["The moments are spins alone, and a site's is that within a sphere whose radius is about 0.4 of its atom's shortest bond.", "The values with spin–orbit coupling rest on a further run, with no atom moved and the spins started along c. All the others leave it out.", "Nearly all the compounds of Cm from which the hull is built are copies of like elements' compounds, so a missing competing phase is likelier than usual.", "The gap in r²SCAN is typically 20 to 30% too narrow, by our tests.", "With spin–orbit coupling a gap in r²SCAN is usually too narrow, so it needn't be nearer the real one than the gap without."], "caution": "Some of these results are doubtful; see the notes after them.", "structure": {"cell": {"a": 6.418, "c": 3.703}, "sites": [["Cm", "2c", "1/3", "2/3", 0.25], ["O", "6h", 0.3927, 0.082, 0.25], ["H", "6h", 0.2744, 0.1325, 0.25]], "relaxed_in": "r²SCAN", "starting_structure": "a guess, made by putting other elements into another crystal's structure, with its cell estimated from like compounds, by learned potentials and a fit to DFT's volumes"}, "values": {"magnetic_order": "antiferromagnetic", "kind_of_order_is_decided_in_this_method": true, "net_moment_μB_per_formula_unit": 0.0, "site_moments_μB": {"Cm": [6.57, -6.57]}, "with_spin_orbit": {"sizes_of_spin_moments_μB": {"Cm": 6.39}}, "without_it_on_the_same_k_points": {"sizes_of_spin_moments_μB": {"Cm": 6.57}}, "list_of_orders": [{"order": "the ground state's order (spins opposed in all of the Cm–Cm pairs at 3.70 Å, half at 4.14 Å and 2/3 at 6.42 Å)", "energy_meV_per_magnetic_atom": -5.9}, {"order": "spins opposed in all of the Cm–Cm pairs at 3.70 Å, half at 4.14 Å and none at 6.42 Å", "energy_meV_per_magnetic_atom": -5.9}, {"order": "spins opposed in half of the Cm–Cm pairs at 3.70 Å, 1/4 at 4.14 Å and none at 6.42 Å", "energy_meV_per_magnetic_atom": -3.0}, {"order": "spins opposed in none of the Cm–Cm pairs at 3.70 Å, all at 4.14 Å and none at 6.42 Å", "energy_meV_per_magnetic_atom": -1.4}, {"order": "parallel spins", "energy_meV_per_magnetic_atom": 0}]}, "ground_state": {"method": "r²SCAN", "program": "dft", "energy_above_hull_meV_per_atom": 0}, "notes_on_the_results": {"notes": ["By their coarse meshes of k-points, the list's energies can be several meV off.", "Spins are opposed in all of the Cm–Cm pairs at 3.70 Å and in half at 4.14 Å. The spins form alternating (101) layers, 3.1 Å apart.", "This is the lowest state found from seven collinear starts. The list's distances and energies, per Cm, are from rougher runs with fewer k-points, on the structure relaxed from parallel spins. With the full k-points, and relaxed only where that promised a gain, this state lies 5.9 meV per Cm below parallel spins. Relaxing this order promised next to no gain, so its structure is the one to which the parallel start relaxed. The list leaves out further states, from −1.0 up."]}}